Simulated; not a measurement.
{"formula": "Zr5Ge4", "space_group": "Pnma", "property": "orbital make-up of the electronic states", "method": {"name": "r²SCAN, with Löwdin's projections of the states", "program": "our DFT code", "known_error": "In our tests on 61 crystals, our DFT code and VASP agreed within 0.05 eV on a centre and 1 point on a share nine times in ten, but another choice of orbitals often changes a share by 10 to 60% of itself, and typically moves a centre by 0.1 eV, or by 0.3 for an early metal's d and 0.7 for a metal's p."}, "notes": ["Our DFT code projects the states on free atoms' orbitals, made orthogonal by Löwdin's method, and our own script averages over energy, so counts and shares are approximate.", "A shell's centre is the mean energy of the middle 80% of its filled states, over all its element's atoms, and its marks are the means around their 10% and 90% points. Its count includes its share of the bonds, so a formally empty shell has one too.", "Energies are from the Fermi level, and states are counted down to −17 eV. A shell may have gaps between its marks, so its centre is a mean and needn't be a level. Weight in a distant band can pull a mark far out, and the centre too.", "Densities of states are of both spins, and are converged to about 5%, except beside narrow peaks and in dips. Those at the Fermi level are averaged over about 0.1 eV, so beside a steep edge they take in its tail.", "The rest of the states lies in shells that aren't named, such as most elements' outer s, or in no orbital, as between the atoms. Most metals' empty p shells aren't projected on, so their neighbours' counts and shares take in part of that weight."], "structure": {"cell": {"a": 7.091, "b": 13.631, "c": 7.211}, "sites": [["Zr", "4c", 0.1803, 0.25, 0.0029], ["Zr", "8d", 0.0107, 0.0967, 0.3226], ["Zr", "8d", 0.146, 0.623, 0.1671], ["Ge", "4c", 0.0537, 0.25, 0.614], ["Ge", "4c", 0.3153, 0.25, 0.358], ["Ge", "8d", 0.1971, 0.0405, 0.9647]], "relaxed_in": "r²SCAN", "starting_structure": "a guess, made by putting other elements into another crystal's structure, and relaxing or resizing it with learned potentials"}, "values": {"filled_shells": {"Zr 4d": {"electrons_per_atom": 3.1, "centre_eV": -2.04, "lower_mark_eV": -6.1, "upper_mark_eV": -0.4}, "Ge 4s": {"electrons_per_atom": 1.3, "centre_eV": -8.97, "lower_mark_eV": -10.4, "upper_mark_eV": -6.5}, "Ge 4p": {"electrons_per_atom": 3.0, "centre_eV": -2.94, "lower_mark_eV": -5.1, "upper_mark_eV": -1.4}}, "states_at_the_fermi_level_per_eV_per_atom": 0.4, "mean_states_per_eV_per_atom_in_ranges_from_the_fermi_level": {"−1.5 to 0 eV": 0.59, "−0.3 to 0 eV": 0.37, "0 to 0.3 eV": 0.49, "0 to 1.5 eV": 0.47}, "shares_at_the_fermi_level_percent": {"Zr 4d": 85, "Ge 4p": 9, "Ge 4s": 1, "the rest": 5}, "states_at_the_fermi_level_per_eV_per_atom_of_its_element": {"Zr 4d": 0.62, "Ge 4s": 0.008, "Ge 4p": 0.083}}, "ground_state": {"method": "r²SCAN", "program": "our DFT code", "energy_above_hull_meV_per_atom": 0, "magnetic_order": "none"}, "notes_on_the_results": {"notes": ["Within 1.5 eV of the Fermi level the density of states, per eV and atom and averaged over about 0.1 eV, is highest (0.82) at −1.10 eV. It stays above half of that from −1.33 to −0.23 eV. Within 1.5 eV of the Fermi level it is lowest (0.11) at the lower end of that range."]}, "run_times": {"this_property": ["Our DFT code, r²SCAN single point with density of states (36 atoms, 75 k-points, 450-point k-mesh for the density of states): 4.9 min on 16 vCPUs (Intel Xeon)."]}}